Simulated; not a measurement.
{"formula": "Hf6ZnSe2", "space_group": "P-62m", "property": "plasma frequency and Fermi velocity", "method": {"name": "r²SCAN", "program": "The DFT code and BoltzTraP2 26.3.1", "known_error": "In our tests on 28 metals, its plasma frequencies missed the measured ones by 13% in the median and were mostly too high, most of all in the magnets Fe and FeSn, at 1.7 and 2.6 times the measured."}, "notes": ["BoltzTraP2 interpolated the bands from 273 irreducible k-points. The sums over the Fermi surface are at 300 K, without spin–orbit coupling. The plasma frequency is Drude's, unscreened. All electrons are taken to have one mean free path λ, which isn't calculated. Correlations that make electrons heavier are left out."], "structure": {"cell": {"a": 7.258, "c": 3.782}, "sites": [["Hf", "3f", 0.412, 0, 0], ["Hf", "3g", 0.7504, 0, 0.5], ["Zn", "1a", 0, 0, 0], ["Se", "2d", "1/3", "2/3", 0.5]], "relaxed_in": "r²SCAN", "starting_structure": "a guess, made by putting other elements into a known structure and scaling its cell"}, "values": {"plasma_frequency_eV": 2.36, "rms_fermi_velocity_1e5_m_per_s": 3.17, "resistivity_times_mean_free_path_1e-16_ohm_m2": 30.0, "lowest_plasma_frequency_eV": 2.29, "highest_plasma_frequency_eV": 2.49, "resistivity_times_mean_free_path_along_best_axis_1e-16_ohm_m2": 28.6, "resistivity_times_mean_free_path_along_worst_axis_1e-16_ohm_m2": 30.8}, "ground_state": {"method": "r²SCAN", "program": "dft", "energy_above_hull_meV_per_atom": 120, "magnetic_order": "none"}, "notes_on_the_results": {"notes": ["The plasma frequency is 2.29 eV in the ab plane and 2.49 along c, with a root mean square of 2.36. On their own k-mesh, these sums have 0.41 states per eV and atom at the Fermi level.", "The resistivity times λ is 30.8 × 10⁻¹⁶ Ω m² in the ab plane and 28.6 along c, with a harmonic mean of 30.0."]}, "run_times": {"this_property": ["r²SCAN single point with band energies, 2 runs (9 atoms, 396 k-points): 65 s (bands at 56 k-points) and 86 s (bands at 108 k-points) on 4 vCPUs (Intel Xeon).", "r²SCAN single point with band energies, 3 runs (9 atoms, 396 k-points): from 20 s (bands at 273 k-points) to 46 s (bands at 320 k-points) on 16 vCPUs, summing to 1.8 min.", "BoltzTraP2, band interpolation and Boltzmann transport, 3 runs (9 atoms, 6 bands): from 3 s (56 irreducible k-points) to 3 s (273 irreducible k-points) on 4 vCPUs (AMD EPYC), summing to 9 s.", "Together these used 39 vCPU-minutes."]}}